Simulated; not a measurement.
{"property": "local vibrational modes of a defect", "host": "β-Si₃N₄", "formula": "Si3N4", "defect": "C on a site of Si paired with O on a site of N", "symbol": "C_Si–O_N", "charge": "-1", "space_group_of_the_host": "P6_3/m", "series": ["Local modes of C on a site of Si paired with another defect, in β-Si₃N₄", "Local modes of C_Si–O_N in β-Si₃N₄, by charge", "Local modes of C_Si–O_N(-1) across hosts"], "method": "Every value is calculated by DFT, and not measured, in the plane-wave PAW program VASP 6.6.1, and is in the meta-GGA r²SCAN unless it's under another method's name. The cell has 84 sites, on the lattice of r²SCAN in our DFT code, with one mean-value k-point, a cutoff of 500 eV and the PAW files C_GW_new, N_GW_new, O_GW_new and Si. Its charge has a uniform background, and its forces no correction for that. Each run began with a rough one in PBEsol, from neutral atoms, whose mismatch in charge can set off a BRMIX warning there. The form and spin that it starts from were the lowest at this charge in HSE06, in a search of many sites, shapes and spins in our DFT code, on an earlier build, in which this charge is stable for some Fermi levels. That leaves out states whose carrier spreads into the host's bands. Such a search misses a lower form in about 4% of cases. r²SCAN relaxed that start, and moved each light atom (C#2 and O#1) by ±0.02 Å along three axes. The other force constants began as the perfect supercell's in r²SCAN, with guessed springs for new bonds. Those that a local mode needs were then calculated, by further moves along it, until at least 95% of it lay along calculated moves. That analysis is by our own code. To compare methods, the screened hybrid HSE06 and the GGAs PBEsol and RPBE were each set to relax the defect in that cell, and to move it there along the highest of those modes, up to three (only the highest of a degenerate set), allowing for a small change in their shape. All keep that one lattice. Each method's own would change its values. There is no dispersion term, spin–orbit coupling, temperature or zero-point expansion of the lattice.", "lab_check": "For modes of heavier atoms, r²SCAN passed a check against 45 measured lines in semiconductors, with none in an oxide. It found no mode for one. Its harmonic values of the rest were 2.0% off on average and 9% at worst, and its changes between defects in one host were 8% off, with the right sign in 269 of the 270 that were over 3%. HSE06 was about 2% off, and PBEsol and RPBE 3 to 4% too low. Over both H and heavier atoms, 45 isotope shifts were 4.6% off. Most of the measured lines were read in abstracts, reviews and tables, and no mode in a gap of the host's bands was among them.", "known_error": "In 95 defects in oxides, nitrides and other crystals with wide gaps, a cell of about twice this size changed local modes by 0.5% on average and 2.6% at most, but for one that relaxed otherwise. A 2×2×2 k-mesh changed those of about 120 defects by 0.2% on average and 3% at most. Harder PAW files at 950 eV changed 115 defects' modes by 0.5% on average and 7% at most. Moving every atom changed three defects' by at most 0.2%. A mode near a band's edge can count as local in one cell and not in another, and one can be missed if it's weakly localised, above all in a gap, or if it lies mostly on a displaced neighbour. Under 1,000 cm⁻¹ HSE06's values, which come from its forces, are now and then rough. ", "definitions": "A local mode here lies outside the perfect crystal's phonon bands (over 1% above their top, or in a gap and 2.5% clear of them), and has at least 30% of its kinetic energy on the light atoms and their neighbours. The defect's other atoms may have modes of their own, which are given apart, and only where they were calculated and lie over 2% above the bands. The point group is that of the atoms within about 3 Å of the defect, to 0.05 Å. Modes that it makes degenerate are given as one, at their mean, since the cell's shape and its k-points can split them, and can lower the point group too. Wavenumbers are harmonic unless they're called anharmonic, and are for each element's commonest isotope. Whether a mode shows in infrared absorption or Raman scattering isn't calculated. A light atom's force constants and own wavenumbers are with every other atom held, along its three principal axes, and aren't lines of a spectrum. Its quartiles are those of the wavenumbers among which its kinetic energy along that axis is shared once all atoms move. Inside the host's bands these are rough, since they rest mostly on the perfect crystal's force constants, and are no sharp lines. A small v is a vacancy.", "notes": ["PBEsol has no value for a mode that may mix strongly with others in that method, or that it found unstable."], "structure_in_r²SCAN": {"shape": "One O lies on a 3-fold site of N, with 2 Si at 1.63 to 1.64 Å. One C lies 0.91 Å from a 4-fold site of Si, with 3 N at 1.51 to 1.54 Å and 1 Si at 1.95 Å. Those two atoms are 2.92 Å apart.", "point_group": "C1", "atoms_Å": {"O#1": "0.000 0.000 0.000", "C#2": "1.349 -0.770 -2.473", "N#3": "2.429 0.039 -1.798", "N#4": "0.158 -0.030 -3.048", "N#5": "1.118 -2.135 -1.810", "Si#6": "0.915 -0.516 1.245", "Si#7": "-1.511 0.615 -0.180", "Si#8": "1.067 -0.609 -4.394", "N#9": "0.141 -0.115 -5.978", "Si#10": "2.666 1.763 -1.739", "Si#11": "1.120 -3.075 -0.319", "Si#12": "1.141 -3.206 -3.187"}, "largest_force_left_eV/Å": 0.005}, "electrons_in_r²SCAN": {"net_spin_μB": 0, "least_gap_within_one_spin_at_the_k_point_eV": 3.52, "energies_of_other_net_spins_above_it_unrelaxed_eV": {"2 μB": 3.5}}, "top_of_the_host's_phonon_bands_in_r²SCAN": "1121 cm⁻¹, from the force constants of a perfect cell of 168 sites. Those lack the long-range field of the longest longitudinal optical waves, which may lie higher, or in a gap. Without that field a gap among the optical bands can also close, and a mode in it then isn't listed.", "local_modes": [{"r²SCAN_wavenumber_cm⁻¹": 821, "degeneracy": 1, "lies": "in the gap between the host's phonon bands, from 735 to 854 cm⁻¹", "motion": "It mainly stretches N#5–C#2.", "shares_of_its_kinetic_energy": {"N#5": 0.37, "C#2": 0.13, "Si#11": 0.06, "N#4": 0.06, "N#3": 0.04, "Si#8": 0.03}, "moves_for_a_longest_of_1": {"C#2": "0.31 0.55 0.07", "N#3": "-0.23 0.14 -0.16", "N#4": "0.06 -0.04 -0.39", "N#5": "-0.05 -0.86 0.50", "Si#8": "-0.11 0.05 0.16", "N#9": "0.06 -0.02 0.21", "Si#10": "0.06 -0.08 -0.04", "Si#11": "-0.03 0.26 -0.13"}, "changes_of_bonds_with_those_moves": {"C#2–N#3": -0.71, "C#2–N#5": 1.49}, "isotopes_in_r²SCAN": [{"change": "¹³C in place of ¹²C at C#2", "wavenumber_cm⁻¹": 817, "shift_cm⁻¹": -3.9}, {"change": "¹⁵N in place of ¹⁴N at N#5", "wavenumber_cm⁻¹": 811, "shift_cm⁻¹": -10.1}], "by_method_cm⁻¹": {"r²SCAN": 821, "HSE06": 848, "RPBE": 844}, "methods'_range_as_%_of_their_mean": 3.3}, {"r²SCAN_wavenumber_cm⁻¹": 758, "degeneracy": 1, "lies": "in the gap between the host's phonon bands, from 735 to 854 cm⁻¹, but so near them that the longest longitudinal optical waves, which the cell lacks, may reach it", "motion": "It mainly stretches Si#8–C#2.", "shares_of_its_kinetic_energy": {"N#3": 0.18, "C#2": 0.17, "Si#10": 0.09, "Si#12": 0.08, "N#9": 0.08, "N#5": 0.06, "Si#8": 0.03}, "moves_for_a_longest_of_1": {"O#1": "-0.05 -0.05 0.03", "C#2": "0.16 0.30 0.94", "N#3": "0.82 0.50 0.03", "N#4": "0.24 -0.19 -0.02", "N#5": "-0.13 0.41 0.38", "Si#6": "0.07 0.10 -0.03", "Si#7": "0.02 0.05 -0.02", "Si#8": "0.08 -0.04 -0.25", "N#9": "0.29 -0.14 0.54", "Si#10": "-0.16 -0.44 -0.10", "Si#11": "0.07 -0.08 -0.04", "Si#12": "0.05 -0.25 -0.39"}, "changes_of_bonds_with_those_moves": {"C#2–N#3": 0.17, "C#2–N#5": -0.3, "C#2–Si#8": 1.16}, "isotopes_in_r²SCAN": [{"change": "¹³C in place of ¹²C at C#2", "wavenumber_cm⁻¹": 753, "shift_cm⁻¹": -4.8}], "by_method_cm⁻¹": {"r²SCAN": 758, "HSE06": 763, "PBEsol": 744, "RPBE": 754}, "methods'_range_as_%_of_their_mean": 2.5}], "light_atoms_in_r²SCAN": [{"atom": "C#2", "neighbours_Å": {"N#3": 1.509, "N#4": 1.516, "N#5": 1.536, "Si#8": 1.948}, "principal_axes": [{"axis": "-0.48 -0.31 -0.82", "force_constant_eV/Å²": 31.0, "own_wavenumber_cm⁻¹": 839, "quartiles_cm⁻¹": [760, 870, 960]}, {"axis": "-0.10 -0.91 0.41", "force_constant_eV/Å²": 22.5, "own_wavenumber_cm⁻¹": 713, "quartiles_cm⁻¹": [620, 720, 740]}, {"axis": "-0.87 0.27 0.40", "force_constant_eV/Å²": 20.6, "own_wavenumber_cm⁻¹": 683, "quartiles_cm⁻¹": [660, 700, 730]}]}, {"atom": "O#1", "neighbours_Å": {"Si#6": 1.629, "Si#7": 1.641}, "angle_between_them_°": 136, "principal_axes": [{"axis": "-0.79 0.38 -0.47", "force_constant_eV/Å²": 50.2, "own_wavenumber_cm⁻¹": 924, "quartiles_cm⁻¹": [930, 1010, 1050]}, {"axis": "0.49 -0.07 -0.87", "force_constant_eV/Å²": 14.8, "own_wavenumber_cm⁻¹": 501, "quartiles_cm⁻¹": [310, 440, 620]}, {"axis": "0.37 0.92 0.13", "force_constant_eV/Å²": 5.99, "own_wavenumber_cm⁻¹": 319, "quartiles_cm⁻¹": [240, 290, 340]}]}], "bonds_by_method_Å": {"mean from C#2 to N#3, N#4 and N#5": {"r²SCAN": 1.52, "HSE06": 1.512, "PBEsol": 1.502, "RPBE": 1.512}, "mean from O#1 to Si#6 and Si#7": {"r²SCAN": 1.635, "HSE06": 1.634, "PBEsol": 1.643, "RPBE": 1.644}}, "host_crystal": {"primitive_cell_Å": ["0.0000 0.0000 -2.9061", "3.8027 -6.5865 0.0000", "-7.6055 0.0000 0.0000"], "supercell_matrices": {"84 sites": [[2, 1, 0], [2, -1, -1], [-2, 0, -1]]}}, "run_times": ["r²SCAN relaxation, force constants and local modes, in VASP, in the small cell (84 atoms): 2,893 s on 16 vCPUs (AMD EPYC).", "HSE06 relaxation and displacements, in VASP, in the small cell (84 atoms): 924 s on 16 vCPUs (AMD EPYC).", "PBEsol relaxation and displacements, in VASP, in the small cell (84 atoms): 341 s on 16 vCPUs (AMD EPYC).", "RPBE relaxation and displacements, in VASP, in the small cell (84 atoms): 343 s on 16 vCPUs (AMD EPYC).", "r²SCAN single point at another spin, in VASP, in the small cell (84 atoms): 127 s on 16 vCPUs (Intel Xeon)."]}